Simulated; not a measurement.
{"material": "F-43m InP(111)B on R3m Sb₂TeSe₂(0001)", "family": "junctions of semiconductors and insulators", "design": {"substrate": "Sb2TeSe2", "film": "InP", "fit": 1}, "method": "One abrupt interface between two stoichiometric slabs in vacuum, at 0 K, with the film strained to the substrate. Indices are on the axes of each space group's standard setting. Each crystal was relaxed beforehand in r²SCAN+rVV10 in VASP. The learned potential PET-MAD ranked its faces and endings, and with D3 chose the arrangement, and but for magnetic metals and some other magnets set the film's thinning and inner displacements and each slab's far face, which DFT holds as they are. r²SCAN+rVV10 in our DFT code (PAW, 480 eV, dipole correction) relaxed up to 6 Å on each side of the interface, and the same atoms of each slab alone, for up to three pairs of endings. The values are those of the pair with the highest work of separation less the cost of its two cuts, which is the potential's less what the bare slabs gain in DFT. Band edges are those of the unstrained bulk crystals in HSE06, plus any spin–orbit shift, lined up by the atoms' potentials in each slab's middle, and followed to the interface along any field there. The spin–orbit shifts of Sb₂TeSe₂ are HSE06's own, on that build. They're how far the whole zone's edges move, against the mean potential, when the coupling is turned on. The spin–orbit shifts of InP are from r²SCAN in VASP. A bare slab's levels follow its field only until a band edge reaches the Fermi level, but the dipole follows it all the way, as the joined cell's levels do.", "check_against_measurements": {"summary": "The valence offsets were compared with published measurements on 103 pairs, whatever face was measured, and the conduction offsets on 40, many of them derived from measured gaps. They were 0.91 and 0.93 eV off (root mean square). Half of the valence offsets were within 0.38 eV, but 19 missed by over 1 eV, and the worst by 3.9 eV. Sorted afterwards, those with a face that is said to be made neutral by a partly filled plane, or with a warning of a field, did no better than predicting no change, and those with a gap of over 6 eV were about 1.2 eV off. The work and the dipole are unchecked. About a fifth of the library was added after this comparison: most of its magnets, ordered alloys and semimetals, every crystal of over 24 atoms, and those with Pr, Nd or a noble gas.", "properties": {"valence offset": {"bar": "missed, with a mean error in a change of 0.92 eV, against a bar of 0.35 and 1.76 for predicting no change", "least_change_taken_as_resolved": "0.95 eV"}, "conduction offset": {"bar": "missed, with a mean error in a change of 0.70 eV, against a bar of 0.35 and 1.42 for predicting no change", "least_change_taken_as_resolved": "0.95 eV"}}}, "known_limit": "Our DFT code often warns that a k-mesh, which is shifted off Γ, lacks the crystal's symmetry. For 107 bulk crystals with that warning, the HSE06 gaps were within 0.1 eV of VASP's. Its effect on the slabs is untested.", "warnings": ["Nothing tests how far the two crystals would react in time, or whether this interface could be grown. Other faces, endings or oxygen contents can give very different values."], "caution": "Some of these results are doubtful; see the notes after them.", "substrate": {"formula": "Sb2TeSe2", "space_group": "R3m", "lattice_lengths_A": [4.113, 4.113, 29.757], "face": "(0001)", "cells_in_the_ending": 1, "outer_planes_before_relaxing": "Te, Sb at 1.8 Å", "on_the_relaxed_bare_face": "each element's outermost atom lies at a depth of 0.0 Å for Te, 1.8 Å for Sb and 3.6 Å for Se", "hse06_gap_eV": 0.33, "r2scan_rvv10_gap_without_spin_orbit_coupling_eV": 0.57, "spin_orbit_coupling_included": true, "bare_ionisation_energy_eV": null, "bare_electron_affinity_eV": null}, "film": {"formula": "InP", "space_group": "F-43m", "lattice_lengths_A": [5.886, 5.886, 5.886], "face": "(111)B", "cells_in_the_ending": 4, "outer_planes_before_relaxing": "In, P₄ at 2.5 Å", "on_the_relaxed_bare_face": "each element's outermost atom lies at a depth of 0.0 Å for In and 1.0 Å for P", "note": "The lattice lengths are the unstrained crystal's, and the bare levels the strained film's.", "hse06_gap_eV": 1.38, "r2scan_rvv10_gap_without_spin_orbit_coupling_eV": 1.06, "spin_orbit_coupling_included": true, "bare_ionisation_energy_eV": 5.03, "bare_electron_affinity_eV": 3.65}, "fit": "4 cells of InP(111)B on 4 of Sb₂TeSe₂(0001), with [01-1] along [1-210], in 58.6 Å² and 116 atoms; the film is strained by −1.2% and −1.2% in the plane and +0.8% along its normal", "values": {"valence_offset_eV": null, "conduction_offset_eV": null, "work_of_separation_J_per_m2": 0.43, "shortest_distance_across_A": 3.19, "interface_dipole_eV": null, "alignment": null}, "standard_errors": {"valence_offset_eV": null, "conduction_offset_eV": null, "interface_dipole_eV": null}, "definitions": {"valence_offset_eV": "The film's valence edge less the substrate's.", "conduction_offset_eV": "The film's conduction edge less the substrate's.", "work_of_separation_J_per_m2": "The energy to part the interface into two relaxed slabs, with the film still strained.", "shortest_distance_across_A": "The shortest distance between an atom of the substrate and one of the film.", "interface_dipole_eV": "How far joining raises the film's levels against the substrate's, from where a common vacuum level puts them.", "standard_errors": "Rough allowances for tied endings, a field in a slab, charge in r²SCAN's bands or a semimetal's gap on the k-mesh. They aren't statistical, and leave out the method's own error."}, "search": ["the learned potential PET-MAD, with D3's dispersion, relaxed 32 placings of 2 pairs of endings, and has a work of separation of 0.44 J/m² for this one", "Sb₂TeSe₂ ends, before relaxing and in one cell of its face, in Te, Sb at 1.8 Å", "InP(111)B is made neutral by a partly filled outer plane, and ends, before relaxing and in 4 cells of its face, in In, P₄ at 2.5 Å"], "other_endings": null, "bonding": "shortest distance across 3.19 Å (In–Te, the film's atom first); contacts within 1.17 times their covalent radii and 0.7 Å of both atoms' shortest: In–Te 5.1 per nm² at 3.19–3.22 Å", "structure": {"cell_A": [[8.227, 0.0, 0.0], [-4.113, 7.125, 0.0], [0.0, 0.0, 64.8]], "symbols": "Se Sb Se Sb Te Se Sb Se Sb Te Se Sb Se Sb Te Se Sb Se Sb Te Se Sb Se Sb Te Se Sb Se Sb Te Se Sb Se Sb Te Se Sb Se Sb Te Se Sb Se Sb Te Se Sb Se Sb Te Se Sb Se Sb Te Se Sb Se Sb Te In In In P P P P In In In In P P P P In In In In P P P P In In In In P P P P In In In In P P P P In In In In P P P P In In In In P P P P In", "substrate_atoms": 60, "positions_from_the_learned_potential_A": [[0.01, 2.37, 6.88], [2.06, 3.56, 8.38], [2.06, 1.19, 10.21], [0.0, 2.37, 12.06], [0.0, 0.0, 13.83], [2.06, 1.19, 16.82], [-0.0, 2.37, 18.32], [0.0, 0.0, 20.13], [2.06, 1.19, 21.98], [0.0, 2.37, 23.75], [0.0, 0.0, 26.74], [2.06, 1.19, 28.24], [-0.0, 2.36, 30.05], [4.11, 0.01, 31.97], [2.01, 1.17, 33.67], [-2.05, 5.94, 6.88], [0.0, 7.12, 8.38], [0.01, 4.75, 10.21], [-2.06, 5.94, 12.06], [-2.06, 3.56, 13.83], [0.0, 4.75, 16.82], [-2.06, 5.94, 18.32], [-2.06, 3.56, 20.13], [0.0, 4.75, 21.98], [-2.06, 5.94, 23.75], [-2.06, 3.56, 26.74], [-0.0, 4.75, 28.24], [-2.07, 5.94, 30.04], [2.05, 3.56, 31.97], [-0.01, 4.75, 33.72], [4.12, 2.37, 6.88], [-2.05, 3.56, 8.38], [6.18, 1.19, 10.21], [4.11, 2.37, 12.06], [4.11, 0.0, 13.83], [6.17, 1.19, 16.82], [4.11, 2.37, 18.32], [4.11, 0.0, 20.13], [6.17, 1.19, 21.98], [4.11, 2.37, 23.75], [4.11, 0.0, 26.74], [6.17, 1.19, 28.24], [4.11, 2.37, 30.03], [4.11, 7.12, 31.76], [6.21, 1.16, 33.67], [2.06, 5.94, 6.88], [-4.11, 7.12, 8.38], [4.12, 4.75, 10.21], [2.06, 5.94, 12.06], [2.06, 3.56, 13.83], [4.11, 4.75, 16.82], [2.06, 5.94, 18.32], [2.06, 3.56, 20.13], [4.11, 4.75, 21.98], [2.06, 5.94, 23.75], [2.06, 3.56, 26.74], [4.11, 4.75, 28.24], [2.07, 5.95, 30.04], [6.16, 3.56, 31.97], [4.11, 4.8, 33.67], [4.11, 4.59, 57.92], [2.21, 1.3, 57.92], [6.02, 1.29, 57.91], [-0.01, 6.83, 57.79], [-1.78, 3.73, 57.79], [1.78, 3.74, 57.79], [-0.0, 0.01, 57.72], [-2.05, 3.58, 55.21], [-0.01, 7.12, 55.21], [-0.0, 0.01, 55.11], [2.04, 3.59, 55.21], [2.04, 5.94, 54.28], [-0.0, 2.4, 54.28], [4.11, 2.39, 54.31], [-2.05, 5.94, 54.28], [-0.01, 2.38, 51.75], [2.05, 5.94, 51.75], [-2.07, 5.94, 51.75], [4.1, 2.38, 51.75], [4.1, 4.75, 50.87], [2.05, 1.19, 50.87], [6.16, 1.19, 50.87], [-0.01, 4.75, 50.87], [2.05, 1.19, 48.33], [4.1, 4.75, 48.33], [-0.01, 4.75, 48.33], [6.16, 1.19, 48.33], [6.16, 3.57, 47.45], [4.1, 0.0, 47.45], [8.22, 0.0, 47.45], [2.05, 3.57, 47.45], [4.1, 0.0, 44.9], [6.16, 3.57, 44.9], [2.05, 3.57, 44.9], [8.22, 0.0, 44.9], [-0.01, 2.38, 44.02], [2.05, 5.94, 44.02], [-2.07, 5.94, 44.02], [4.1, 2.38, 44.02], [2.05, 5.94, 41.47], [-0.01, 2.38, 41.47], [4.1, 2.38, 41.47], [-2.07, 5.94, 41.47], [2.04, 1.19, 40.67], [4.1, 4.76, 40.67], [-0.01, 4.76, 40.46], [6.16, 1.19, 40.67], [4.11, 4.89, 38.14], [1.93, 1.12, 38.14], [6.28, 1.13, 38.14], [-0.01, 4.76, 37.74], [4.1, 0.15, 37.18], [6.04, 3.5, 37.18], [2.17, 3.5, 37.18], [8.22, 0.0, 37.0], [4.1, 2.37, 35.71]], "relaxed_positions_A": [[0.01, 2.37, 6.88], [2.06, 3.56, 8.38], [2.06, 1.19, 10.21], [0.0, 2.37, 12.06], [0.0, 0.0, 13.83], [2.06, 1.19, 16.82], [0.0, 2.37, 18.32], [0.0, 0.0, 20.13], [2.06, 1.19, 21.98], [0.0, 2.37, 23.75], [0.0, 0.0, 26.74], [2.06, 1.19, 28.24], [-0.0, 2.36, 30.07], [4.11, 0.02, 31.99], [1.99, 1.17, 33.7], [-2.05, 5.94, 6.88], [0.0, 7.12, 8.38], [0.01, 4.75, 10.21], [-2.06, 5.94, 12.06], [-2.06, 3.56, 13.83], [0.0, 4.75, 16.82], [-2.06, 5.94, 18.32], [-2.06, 3.56, 20.13], [0.0, 4.75, 21.98], [-2.06, 5.94, 23.75], [-2.06, 3.56, 26.74], [0.0, 4.75, 28.24], [-2.08, 5.95, 30.07], [2.06, 3.56, 31.99], [-0.02, 4.76, 33.76], [4.12, 2.37, 6.88], [-2.05, 3.56, 8.38], [6.18, 1.19, 10.21], [4.11, 2.37, 12.06], [4.11, 0.0, 13.83], [6.17, 1.19, 16.82], [4.11, 2.37, 18.32], [4.11, 0.0, 20.13], [6.17, 1.19, 21.98], [4.11, 2.37, 23.75], [4.11, 0.0, 26.74], [6.17, 1.19, 28.24], [4.11, 2.38, 30.09], [4.12, 7.12, 31.7], [6.21, 1.16, 33.7], [2.06, 5.94, 6.88], [-4.11, 7.12, 8.38], [4.12, 4.75, 10.21], [2.06, 5.94, 12.06], [2.06, 3.56, 13.83], [4.11, 4.75, 16.82], [2.06, 5.94, 18.32], [2.06, 3.56, 20.13], [4.11, 4.75, 21.98], [2.06, 5.94, 23.75], [2.06, 3.56, 26.74], [4.11, 4.75, 28.24], [2.07, 5.95, 30.07], [6.15, 3.56, 31.99], [4.1, 4.82, 33.7], [4.11, 4.59, 57.91], [2.2, 1.3, 57.91], [6.01, 1.29, 57.91], [-0.01, 6.83, 57.79], [-1.79, 3.74, 57.79], [1.78, 3.74, 57.79], [-0.01, 0.02, 57.71], [-2.05, 3.59, 55.2], [-0.01, 7.12, 55.2], [-0.01, 0.02, 55.11], [2.03, 3.59, 55.2], [2.04, 5.95, 54.28], [-0.01, 2.4, 54.28], [4.1, 2.39, 54.31], [-2.06, 5.95, 54.28], [-0.02, 2.38, 51.75], [2.04, 5.95, 51.75], [-2.07, 5.95, 51.75], [4.1, 2.38, 51.75], [4.1, 4.76, 50.87], [2.04, 1.2, 50.87], [6.15, 1.2, 50.87], [-0.02, 4.76, 50.87], [2.04, 1.2, 48.32], [4.1, 4.76, 48.32], [-0.02, 4.76, 48.32], [6.15, 1.2, 48.32], [6.15, 3.57, 47.44], [4.1, 0.01, 47.44], [8.21, 0.01, 47.44], [2.04, 3.57, 47.44], [4.1, 0.01, 44.9], [6.15, 3.57, 44.9], [2.04, 3.57, 44.9], [8.21, 0.01, 44.9], [-0.02, 2.38, 44.02], [2.04, 5.95, 44.02], [-2.07, 5.95, 44.02], [4.1, 2.38, 44.02], [2.04, 5.95, 41.47], [-0.02, 2.38, 41.47], [4.1, 2.38, 41.47], [-2.07, 5.95, 41.47], [2.04, 1.19, 40.65], [4.1, 4.76, 40.65], [-0.01, 4.76, 40.43], [6.16, 1.19, 40.66], [4.11, 4.91, 38.13], [1.91, 1.11, 38.13], [6.3, 1.11, 38.13], [0.0, 4.75, 37.75], [4.1, 0.13, 37.18], [6.05, 3.5, 37.17], [2.18, 3.49, 37.16], [8.22, 0.01, 36.94], [4.12, 2.37, 35.79]], "largest_force_eV_per_A": 0.009}, "notes_on_the_results": {"warnings": ["The slab of Sb₂TeSe₂ carries a field. The values are less sure for that.", "In the slab of Sb₂TeSe₂, the elements' potentials have shifted from the bulk's by amounts that differ by 0.32 eV, and their mean places its edges.", "Alone, the slab of Sb₂TeSe₂ has states deep in its gap, as a face that isn't fully reconstructed does. Its bare levels, the dipole and the work may therefore be far from a real surface's, and so may the line-up where the crystals hardly bond.", "Spin–orbit coupling may close or invert Sb₂TeSe₂'s gap, so its edges may be out by a few tenths of an eV.", "Alone, the slab of InP has states deep in its gap, as a face that isn't fully reconstructed does. Its bare levels, the dipole and the work may therefore be far from a real surface's, and so may the line-up where the crystals hardly bond.", "The joined cell has rearranged, moving an atom of In in InP by 2.7 Å, and another search could end elsewhere.", "Alone, the slab of InP has rearranged, moving an atom of In by 2.7 Å, much as in the joined cell. Its bare levels are that slab's, and the work is measured against it.", "The comparison with measurements had no search of the whole zone, and took every spin–orbit shift from r²SCAN, so it doesn't test how the edges of Sb₂TeSe₂ are found here."], "why_null": "Values of bare_ionisation_energy_eV, bare_electron_affinity_eV, valence_offset_eV, conduction_offset_eV, interface_dipole_eV, alignment and other_endings that aren't known to be sound are left out."}, "run_times": ["structure search with the learned potential PET-MAD and D3 (116 atoms): 177 s on 16 vCPUs (AMD EPYC).", "r²SCAN+rVV10 potentials and edges of a bulk crystal in our DFT code, 2 runs (2 to 5 atoms): 6 to 13 s each on 16 vCPUs (AMD EPYC, Intel Xeon).", "HSE06 band edges of a bulk crystal in our DFT code, 2 runs (2 to 5 atoms): 19 to 21 s each on 16 vCPUs (Intel Xeon).", "r²SCAN+rVV10 relaxation of a slab in our DFT code, 5 runs (56 to 116 atoms): 43 to 294 s each on 16 vCPUs (AMD EPYC).", "r²SCAN+rVV10 single point of a slab in our DFT code, 5 runs (56 to 116 atoms): 54 to 335 s each on 16 vCPUs (AMD EPYC).", "HSE06 band edges of Sb₂TeSe₂, at listed points and over the zone, in our DFT code (5 atoms): 22 s on 16 vCPUs (Intel Xeon).", "HSE06 band edges of Sb₂TeSe₂ over the zone, without and with spin–orbit coupling, each started from r²SCAN, in our DFT code (5 atoms): 251 s on 16 vCPUs (Intel Xeon).", "HSE06 band edges of InP, at listed points and over the zone, in our DFT code (2 atoms): 7 s on 16 vCPUs (AMD EPYC)."]}